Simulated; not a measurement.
{"formula": "LaMn10Si2", "space_group": "C2", "property": "orbital make-up of the electronic states", "method": {"name": "r²SCAN, with Löwdin's projections of the states", "program": "our DFT code", "known_error": "In our tests on 61 crystals, our DFT code and VASP agreed within 0.05 eV on a centre and 1 point on a share nine times in ten, but another choice of orbitals often changes a share by 10 to 60% of itself, and typically moves a centre by 0.1 eV, or by 0.3 for an early metal's d and 0.7 for a metal's p."}, "notes": ["Our DFT code projects the states on free atoms' orbitals, made orthogonal by Löwdin's method, and our own script averages over energy, so counts and shares are approximate.", "A shell's centre is the mean energy of the middle 80% of its filled states, over all its element's atoms, and its marks are the means around their 10% and 90% points. Its count includes its share of the bonds, so a formally empty shell has one too.", "Energies are from the Fermi level, and states are counted down to −12 eV, or −17 for La 5d and Si 3p. A shell may have gaps between its marks, so its centre is a mean and needn't be a level. Weight in a distant band can pull a mark far out, and the centre too.", "Densities of states are of both spins, and are converged to about 5%, except beside narrow peaks and in dips. Those at the Fermi level are averaged over about 0.1 eV, so beside a steep edge they take in its tail.", "The rest of the states lies in shells that aren't named, such as most elements' outer s, or in no orbital, as between the atoms. Most metals' empty p shells aren't projected on, so their neighbours' counts and shares take in part of that weight.", "The d shell of La is wide enough to take in part of the neighbours' states, so its weight in the filled states and at the Fermi level can be too high.", "The f shell of La is empty in the free atom, so its count is mixed in from other states, and its weight in the filled states and at the Fermi level depends much on the projection.", "The remaining notes are on the crystal's structure and ground state.", "A non-collinear magnetic order, of which none was calculated, may be lower.", "r²SCAN can give a metal moments that are too large, or that the real one lacks, and can choose the wrong order.", "r²SCAN's large moments on Mn made several metals' volumes over 5% too large in our tests."], "caution": "The crystal's structure or ground state is in some doubt; see the notes after the results.", "values": {"filled_shells": {"La 5d": {"electrons_per_atom": 2.8, "centre_eV": -2.48, "lower_mark_eV": -6.0, "upper_mark_eV": -0.4}, "La 4f": {"electrons_per_atom": 0.2, "centre_eV": -1.78, "lower_mark_eV": -4.2, "upper_mark_eV": -0.2}, "Mn 3d": {"electrons_per_atom": 5.7, "centre_eV": -2.91, "lower_mark_eV": -4.4, "upper_mark_eV": -0.9}, "Si 3p": {"electrons_per_atom": 3.4, "centre_eV": -3.71, "lower_mark_eV": -5.9, "upper_mark_eV": -1.1}}, "states_at_the_fermi_level_per_eV_per_atom": 0.75, "mean_states_per_eV_per_atom_in_ranges_from_the_fermi_level": {"−1.5 to 0 eV": 0.72, "−0.3 to 0 eV": 0.77, "0 to 0.3 eV": 0.66, "0 to 1.5 eV": 0.95}, "shares_at_the_fermi_level_percent": {"Mn 3d": 69, "La 5d": 6, "Si 3p": 5, "La 4f": 1, "the rest": 19}, "states_at_the_fermi_level_per_eV_per_atom_of_its_element": {"La 5d": 0.62, "La 4f": 0.099, "Mn 3d": 0.67, "Si 3p": 0.23}}, "structure": {"cell": {"a": 12.542, "b": 5.006, "c": 8.722, "beta": 134.04}, "sites": [["La", "2a", 0, 0, 0], ["Mn", "4c", 0.0006, 0.9935, 0.6431], ["Mn", "4c", 0.0035, 0.517, 0.2166], ["Mn", "4c", 0.1386, 0.5329, 0.6402], ["Mn", "4c", 0.2385, 0.2521, 0.9881], ["Mn", "4c", 0.2433, 0.2771, 0.4951], ["Si", "4c", 0.2319, 0.5209, 0.2335]], "relaxed_in": "r²SCAN", "starting_structure": "a guess, made by putting other elements into a structure that a learned potential had relaxed, and scaling its cell"}, "ground_state": {"method": "r²SCAN", "program": "our DFT code", "energy_above_hull_meV_per_atom": 89, "magnetic_order": "antiferromagnetic"}, "notes_on_the_results": {"notes": ["Within 1.5 eV of the Fermi level the density of states, per eV and atom and averaged over about 0.1 eV, is highest (1.50) at the upper end of that range. Within 1.5 eV of the Fermi level it is lowest (0.63) at −1.00 eV.", "The remaining notes are on the crystal's structure and ground state.", "The crystal's relaxation began in space group Immm with 13 atoms in the primitive cell, and didn't keep that symmetry.", "Against the structure on which the magnetic orders were first compared, the lowest one's relaxation strains the crystal by up to 1.4% and shifts atoms by up to 0.12 Å."]}, "run_times": {"this_property": ["Our DFT code, r²SCAN single point with density of states (13 atoms, 8×8×8 k-mesh, 15×15×15 k-mesh for the density of states, spin-polarised): 14 min on 16 vCPUs (AMD EPYC)."]}}